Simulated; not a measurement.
{"series": "Adsorption of MeSO3H on metals with adsorbed O", "what_changes": "the metal, with its usual cover of O", "about": "These values are gathered from the members' own records, and the series may have further members that aren't given here. A pair of members is compared in the methods that have both. The methods disagree on it if two put it in opposite orders, each by more than any stated margin, and it's otherwise too close to tell if one is within that margin. Signs are counted likewise. A percentage is null where the mean size is within the margin. Agreement between methods doesn't show that they're right.", "quantities": [{"quantity": "adsorption energy, in eV", "methods_and_checks": ["Plane-wave PAW DFT, with one adsorbate in a periodic slab's cell. A learned potential proposed the poses, r²SCAN+rVV10 relaxed the best, and the other functionals took its lowest structure, which they relaxed again on metals and left as it was elsewhere, so another form may be lower in them. Each value is for the lowest structure found in which the adsorbate stays whole, counted from the clean slab and the free adsorbate, and is negative for binding. A member that reacted in every start, or in effect in its lowest structure, is missing. Reactions weren't searched for and no barrier was calculated, so a member with no remark on a lower product may be only metastable too. Members can also differ in their cell, as each one's coverage shows, and unlike surfaces in their slab's thickness and in how fully they're ended."], "members": [{"member": "Mo(110), with half a layer of O in threefold hollows (2×1)", "note": "0.9 per nm²; O bonded to the surface's Mo at 2.23 Å, hydrogen-bonded; the search also met a lower product of a reaction, at -2.02 eV in r²SCAN+rVV10; its class is unchecked against measurements", "r²SCAN+rVV10": -1.27, "rev-vdW-DF2": -1.09, "vdW-DF2": -0.93}, {"member": "Ru(0001), with a quarter layer of O in hcp hollows (2×2)", "note": "1.0 per nm²; O bonded to the surface's Ru at 2.17 Å, hydrogen-bonded; the search also met a lower product of a reaction, at -2.14 eV in r²SCAN+rVV10; its class is unchecked against measurements", "r²SCAN+rVV10": -1.41, "rev-vdW-DF2": -1.18, "vdW-DF2": -0.99}, {"member": "W(110), with half a layer of O in threefold hollows (2×1)", "note": "0.9 per nm²; O bonded to the surface's W at 2.22 Å, hydrogen-bonded; the search also met a lower product of a reaction, at -2.99 eV in r²SCAN+rVV10; its class is unchecked against measurements", "r²SCAN+rVV10": -1.16, "rev-vdW-DF2": -0.99, "vdW-DF2": -0.82}], "agreement": {"margin": 0.05, "all methods": {"on_each_member's_sign": {"agree": 3, "disagree": 0}, "on_each_pair's_order": {"agree": 3, "disagree": 0}}, "rev-vdW-DF2 against r²SCAN+rVV10": {"on_each_member's_sign": {"agree": 3, "disagree": 0}, "on_each_pair's_order": {"agree": 3, "disagree": 0}, "mean_difference": 0.193, "mean_absolute_difference_as_percent_of_the_mean_size": 15.1, "mean_absolute_difference_in_changes_between_members_as_percent_of_their_mean_size": 24.0}, "vdW-DF2 against r²SCAN+rVV10": {"on_each_member's_sign": {"agree": 3, "disagree": 0}, "on_each_pair's_order": {"agree": 3, "disagree": 0}, "mean_difference": 0.367, "mean_absolute_difference_as_percent_of_the_mean_size": 28.6, "mean_absolute_difference_in_changes_between_members_as_percent_of_their_mean_size": 32.0}}}]}